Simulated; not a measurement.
{"formula": "Na4Si2Se5", "space_group": "P-1", "property": "orbital make-up of the electronic states", "method": {"name": "r²SCAN, with Löwdin's projections of the states", "program": "our DFT code", "known_error": "In our tests on 61 crystals, our DFT code and VASP agreed within 0.05 eV on a centre and 1 point on a share nine times in ten, but another choice of orbitals often changes a share by 10 to 60% of itself, and typically moves a centre by 0.1 eV, or by 0.3 for an early metal's d and 0.7 for a metal's p."}, "notes": ["Our DFT code projects the states on free atoms' orbitals, made orthogonal by Löwdin's method, and our own script averages over energy, so counts and shares are approximate.", "A shell's centre is the mean energy of the middle 80% of its filled states, over all its element's atoms, and its marks are the means around their 10% and 90% points. Its count includes its share of the bonds, so a formally empty shell has one too.", "Energies are from the valence-band top, and states are counted down to −17 eV. A shell may have gaps between its marks, so its centre is a mean and needn't be a level. Weight in a distant band can pull a mark far out, and the centre too.", "The shares of the highest filled and the lowest empty state are means over any states that are degenerate with them. Those within 0.3 eV can differ, since a flatter band nearby can outweigh that state.", "These states are calculated without spin–orbit coupling, which would split Se 4p.", "The remaining notes are on the crystal's structure and ground state.", "The gap in r²SCAN is typically 20 to 30% too narrow, by our tests."], "caution": "Some of these results are doubtful; see the notes after them.", "structure": {"cell": {"a": 7.049, "b": 8.017, "c": 10.534, "alpha": 73.15, "beta": 70.52, "gamma": 80.9}, "sites": [["Na", "1a", 0, 0, 0], ["Na", "1h", 0.5, 0.5, 0.5], ["Na", "2i", 0.0852, 0.4794, 0.3139], ["Na", "2i", 0.2046, 0.0006, 0.593], ["Na", "2i", 0.2743, 0.499, 0.8984], ["Si", "2i", 0.3814, 0.1505, 0.1673], ["Si", "2i", 0.425, 0.8461, 0.2278], ["Se", "2i", 0.0683, 0.241, 0.1539], ["Se", "2i", 0.1697, 0.75, 0.4214], ["Se", "2i", 0.2683, 0.2447, 0.7476], ["Se", "2i", 0.3672, 0.7538, 0.049], ["Se", "2i", 0.4589, 0.2473, 0.3226]], "relaxed_in": "r²SCAN", "starting_structure": "a guess, made by putting other elements into another crystal's structure, and relaxing or resizing it with learned potentials"}, "values": {"filled_shells": {"Si 3p": {"electrons_per_atom": 2.4, "centre_eV": null, "lower_mark_eV": null, "upper_mark_eV": -1.5}, "Se 4p": {"electrons_per_atom": 4.9, "centre_eV": -1.66, "lower_mark_eV": -4.3, "upper_mark_eV": -0.3}}, "shares_within_0.3_eV_of_the_valence_band_top_percent": {"Se 4p": 90, "Si 3p": 5, "the rest": 4}, "shares_within_0.3_eV_of_the_conduction_band_bottom_percent": {"Se 4p": 32, "Si 3p": 18, "the rest": 50}, "shares_of_the_highest_filled_state_percent": {"Se 4p": 80, "Si 3p": 11, "the rest": 9}, "shares_of_the_lowest_empty_state_percent": {"Se 4p": 29, "Si 3p": 2, "the rest": 69}}, "ground_state": {"method": "r²SCAN", "program": "our DFT code", "energy_above_hull_meV_per_atom": 0, "magnetic_order": "none"}, "notes_on_the_results": {"notes": ["Part of Si 3p lies far down, among the s bands, which pull its lower mark down to −12.2 eV, and can pull its centre too, which comes out at −4.82 eV, so neither is given as a value.", "The rest of the states lies in shells that aren't named, such as most elements' outer s, or in no orbital, as between the atoms. At the conduction-band bottom it is so large that the named shells are a poor description. Most metals' empty p shells aren't projected on, so their neighbours' counts and shares take in part of that weight."]}, "run_times": {"this_property": ["Our DFT code, r²SCAN single point with density of states (22 atoms, 48 k-points, 432-point k-mesh for the density of states): 1.9 min on 16 vCPUs (Intel Xeon)."]}}